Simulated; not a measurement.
{"reaction": "Si(CH3)3(N(CH3)2) + HBr → SiBr(CH3)3 + HN(CH3)2", "what": "Protolysis in the gas: the Br of HBr takes the place of N(CH3)2 on Si, and that leaves with its H.", "about": "One reaction of two uncharged molecules in the gas. The first is a precursor for atomic layer or chemical vapour deposition, a fragment of one or the product of its earlier exchanges, and the other a co-reactant, etchant, by-product or radical that it may meet. Such reactions run where doses overlap, and are only analogues of those on a surface. The reaction was listed by rule, so the same pair may react faster in another way, and its molecules may never have been made. Each is taken as a monomer, though some, such as BH3 and many of Al's, dimerise. Formulas show which atoms are joined, and no multiple bonds.", "method": {"program": "PySCF 2.15.1, in Gaussian basis sets with density fitting. Elements beyond Kr have scalar-relativistic core potentials, and lighter ones no relativity.", "search": "The learned potential OrbMol-v2 searched each molecule's shapes, conformers and spins. It sought the path from random guesses with the bonds half made, and by drawing the free molecules together, and followed each saddle down on both sides. Isomers of one complex are taken to interconvert freely.", "structures": "The lowest few forms of each molecule and the lowest path's saddles were relaxed in ωB97X-D3(BJ), in def2-TZVP with def2-SVP on C and H. So were that path's intermediates, and the reactants' complex and the deepest one where the potential binds them by over 34 kJ/mol, in one whole spin. That functional also gave the harmonic vibrations (by finite differences), the dipoles, the Mayer bond orders and the Hirshfeld charges, whose free atoms are spherical, spin-restricted Hartree–Fock ones.", "energies": "Single points on those structures in def2-TZVPD, with no counterpoise correction. ωB97M-V is the main method, and each molecule has the spin that is lowest in it. Open shells are unrestricted, and so is a singlet saddle, pair's complex or molecule with a partly filled d shell, where ωB97X-D3(BJ) finds that lower. Those states were tested for stability only in that functional, from which the others start. The d⁰ molecules of Cr, Ru and Os were tested too, unless a doubt says otherwise, but are taken as open shells only where all four functionals prefer that by 8 kJ/mol or more, since exact exchange favours it. Other singlet molecules are restricted and untested. r²SCAN has no exact exchange, and usually puts barriers too low. Spin–orbit coupling is left out, but for the levels of free O, OH and halogen atoms, which are from separate first-order PBE0 runs in our DFT code.", "CCSD(T)": "On restricted Hartree–Fock orbitals with a frozen core, in def2-TZVPP, plus MP2's change on going to def2-QZVPP. It isn't extrapolated to a complete basis. Transition metals' outer s and p shells, and the d shells of Ga to Br and In to I, are correlated in these valence bases with no counterpoise correction, which overbinds their saddles and complexes (by up to 26 kJ/mol, or 39%, in a few tests in MP2).", "thermal_terms": "Ideal gases at 1 bar, of rigid rotors with unscaled harmonic vibrations, each in one conformer. The entropy of modes under about 100 cm⁻¹ is damped by Grimme's formula. All the methods share these terms.", "rates": "Transition-state theory from the free reactants over each saddle, with Eckart's tunnelling. That is in series with their meeting, as hard spheres 5 Å across, and with the products' parting, by detailed balance with such a meeting (or for a single product, with its falling apart at kT/h). They're forward rates, in the limit of high pressure, with any complex in a steady state. An error of 10 kJ/mol changes one eightfold at 300 °C. The shared entropies' error can be tenfold too, and isn't in the spread."}, "known_errors": ["Against measurements on small molecules, ωB97M-V missed three of our five marks. Its reaction enthalpies are off by 7 kJ/mol on average (8%) in 27 cases with no transition metal, which passed, and by 20 (24%) in 14 with one, which missed. Its 16 rates of abstraction are off threefold on average, which passed. Its 12 other rates are off twentyfold, and their changes between like cases by 106%, which missed. The worst are its only two of transition metals: Ti(NMe2)4 with NH3 is ten million times too slow, for no known reason, and Fe(CO)4 with H2, which changes spin, 20,000 times too fast. Its 20 activation energies are off by 7 kJ/mol (42%), which missed. In that order CCSD(T), which lacks that Ti case, is off by 6%, 16%, elevenfold, eightfold and 21%. Four more cases have no calculated rate. Nearly all the rates are of silanes and germanes, and none is of Mo, W, Ru, Rh or Ir, nor of an exchange between centres, a silylation, an addition to an oxo or a transfer of O.", "In 47 random cases with a rate, most of them small, a separate search from other random starts gave one over ten times higher in 1 (2%), by 300,000 times, and over ten times lower in 2.", "DFT refines only the potential's lowest saddle for a stage, unless that fails. "], "molecules": {"Si(CH3)3(N(CH3)2)": {"spin": "singlet", "reacting_bonds": ["Si–N 1.74 Å, order 1.07"], "charges_e": ["Si +0.41"], "dipole_D": 0.31, "symmetry_number": 1}, "HBr": {"spin": "singlet", "reacting_bonds": ["H–Br 1.42 Å, order 0.99"], "dipole_D": 0.95, "symmetry_number": 1}, "SiBr(CH3)3": {"spin": "singlet", "reacting_bonds": ["Si–Br 2.24 Å, order 1.06"], "charges_e": ["Si +0.37"], "dipole_D": 2.55, "symmetry_number": 3}, "HN(CH3)2": {"spin": "singlet", "reacting_bonds": ["H–N 1.01 Å, order 0.98"], "dipole_D": 1.07, "symmetry_number": 1}}, "reaction_enthalpy_at_298_K_kJ_mol": {"ωB97M-V": -51.0, "PW6B95-D3(BJ)": -55.3, "PBE0-D3(BJ)": -57.0, "r²SCAN-D4": -54.4, "CCSD(T)": -49.6, "range": "7.4 kJ/mol, 14% of their mean size", "signs": "agree"}, "of_which_zero_point_kJ_mol": 13.8, "reaction_entropy_at_298_K_J_mol_K": 14.6, "ωB97M-V_reaction_free_energy_at_1_bar_kJ_mol": {"100 °C": -56.9, "200 °C": -58.8, "300 °C": -60.6, "400 °C": -62.3}, "paths": [{"whole_spin": "singlet", "tries": 192, "path": "The lowest found. A lower one may exist.", "stages": [{"no_barrier": "On the potential the free reactants can fall together into an intermediate with no barrier. ωB97X-D3(BJ) single points at 19 places on that approach, from +3 to -82 kJ/mol over those molecules in their lowest spins, show none over 4 kJ/mol, though one between two of them wouldn't show, and that functional and basis tend to bind more than ωB97M-V does."}, {"saddle_between": "an intermediate that of the reacting bonds has only the old Si–N and the new H–N and the products' complex, by descents on the potential, whose saddle is like this one", "imaginary_mode_cm-1": "104i", "enthalpy_over_the_free_reactants_at_298_K_kJ_mol": {"ωB97M-V": 3.7, "PW6B95-D3(BJ)": 1.4, "PBE0-D3(BJ)": -2.5, "r²SCAN-D4": 0.9, "range": "6.2 kJ/mol, of values near zero", "signs": "differ"}, "of_which_zero_point_kJ_mol": 25.4, "entropy_at_298_K_J_mol_K": -171.0, "parting": ["Si–N 2.08 Å, order 0.60", "H–Br 2.31 Å, order 0.09"], "forming": ["Si–Br 2.56 Å, order 0.68", "H–N 1.02 Å, order 0.91"], "charge_on_the_first_reactants_atoms_e": 0.2, "structure_Å": "C 0.00 0.00 0.00; H 0.78 0.04 -0.77; H -0.45 -1.01 0.01; H -0.78 0.74 -0.23; N 0.59 0.32 1.31; C 1.60 -0.67 1.72; H 1.96 -0.44 2.73; H 2.44 -0.66 1.03; H 1.16 -1.68 1.73; Si 1.15 2.31 1.44; C 0.83 4.12 0.99; H 0.33 4.66 1.80; H 0.18 4.19 0.10; H 1.78 4.62 0.74; C 1.98 2.21 3.12; H 1.40 1.59 3.83; H 2.03 3.22 3.55; H 3.00 1.81 3.06; C 2.42 2.00 0.05; H 3.23 2.74 0.20; H 1.99 2.21 -0.94; H 2.90 1.01 0.01; Br -1.30 2.32 2.20; H -0.18 0.32 1.99"}], "lowest_complexes_found": [{"what": "an intermediate that of the reacting bonds has only the old Si–N and the new H–N", "enthalpy_over_the_free_reactants_at_298_K_kJ_mol": {"ωB97M-V": -64.4, "PW6B95-D3(BJ)": -60.5, "PBE0-D3(BJ)": -73.5, "r²SCAN-D4": -72.2, "range": "13.0 kJ/mol, 19% of their mean size", "signs": "agree"}, "entropy_at_298_K_J_mol_K": -148.7, "parting": ["Si–N 1.84 Å, order 0.81", "H–Br 1.93 Å, order 0.52"], "forming": ["Si–Br 3.84 Å, order 0.04", "H–N 1.10 Å, order 0.67"], "charge_on_the_first_reactants_atoms_e": 0.47}]}], "rates": {"°C": [100, 200, 300, 400], "log10_rate_constant_cm3_per_molecule_and_s": {"ωB97M-V": [-15.8, -15.5, -15.3, -15.2], "PW6B95-D3(BJ)": [-15.5, -15.3, -15.1, -15.0], "PBE0-D3(BJ)": [-15.0, -14.9, -14.8, -14.7], "r²SCAN-D4": [-15.5, -15.2, -15.1, -14.9], "range": [0.8, 0.6, 0.5, 0.5]}, "ωB97M-V_log10_chance_per_collision": [-6.3, -6.1, -5.9, -5.8], "ωB97M-V_limited_at_300_°C_by": "a saddle", "ωB97M-V_tunnelling_factor_at_the_highest_saddle": [1.0, 1.0, 1.0, 1.0]}, "doubts": ["Some of these results are doubtful; see the notes after them."], "notes_on_the_results": {"doubts": ["Its highest saddle lies below the free reactants in electronic energy, where transition-state theory overstates the rate."]}, "run_times": ["search over shapes, conformers and spins, with the learned potential OrbMol-v2, 4 runs (2 to 22 atoms): 14 to 74 s each on 4 vCPUs (AMD EPYC).", "ωB97X-D3(BJ) relaxations and vibrations, and single points in four functionals, in PySCF, 2 runs (14 to 22 atoms): 256 to 660 s each on 8 vCPUs (AMD EPYC).", "ωB97X-D3(BJ) relaxations and vibrations, and single points in four functionals, in PySCF, 2 runs (2 to 10 atoms): 10 to 95 s each on 4 vCPUs (AMD EPYC).", "search for a reaction's path, with the learned potential OrbMol-v2, 2 runs (24 atoms): 951 to 1,636 s each on 16 vCPUs (AMD EPYC).", "ωB97X-D3(BJ) single points along a path, in PySCF (24 atoms): 271 s on 8 vCPUs (AMD EPYC).", "ωB97X-D3(BJ) saddle search and vibrations, and single points in four functionals, in PySCF (24 atoms): 3,483 s on 8 vCPUs (Intel Xeon).", "ωB97X-D3(BJ) relaxation of a complex, its vibrations, and single points in four functionals, in PySCF (24 atoms): 1,631 s on 8 vCPUs (AMD EPYC).", "CCSD(T) in a triple-zeta basis, and MP2 in that and a quadruple-zeta one, in PySCF (22 atoms): 2,165 s on 32 vCPUs (AMD EPYC).", "CCSD(T) in a triple-zeta basis, and MP2 in that and a quadruple-zeta one, in PySCF, 2 runs (2 to 10 atoms): 6 to 91 s each on 4 vCPUs (AMD EPYC).", "CCSD(T) in a triple-zeta basis, and MP2 in that and a quadruple-zeta one, in PySCF (14 atoms): 935 s on 16 vCPUs (AMD EPYC)."]}